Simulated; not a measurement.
{"material": "R-3m KPrTe₂(10-11) on R-3 MgPdF₆(11-20)", "family": "junctions of semiconductors and insulators", "design": {"substrate": "MgPdF6", "film": "KPrTe2", "fit": 1}, "method": "One abrupt interface between two stoichiometric slabs in vacuum, at 0 K, with the film strained to the substrate. Indices are on the axes of each space group's standard setting. Each crystal was relaxed beforehand in r²SCAN+rVV10 in VASP. The learned potential PET-MAD ranked its faces and endings, and with D3 chose the arrangement, and but for magnetic metals and some other magnets set the film's thinning and inner displacements and each slab's far face, which DFT holds as they are. r²SCAN+rVV10 in our DFT code (PAW, 480 eV, dipole correction) relaxed up to 6 Å on each side of the interface, and the same atoms of each slab alone, for up to three pairs of endings. The values are those of the pair with the highest work of separation less the cost of its two cuts, which is the potential's less what the bare slabs gain in DFT. Band edges are those of the unstrained bulk crystals in HSE06, plus any spin–orbit shift from r²SCAN in VASP, lined up by the atoms' potentials in each slab's middle, and followed to the interface along any field there.", "check_against_measurements": {"summary": "The valence offsets were compared with published measurements on 103 pairs, whatever face was measured, and the conduction offsets on 40, many of them derived from measured gaps. They were 0.91 and 0.93 eV off (root mean square). Half of the valence offsets were within 0.38 eV, but 19 missed by over 1 eV, and the worst by 3.9 eV. Sorted afterwards, those with a face that is said to be made neutral by a partly filled plane, or with a warning of a field, did no better than predicting no change, and those with a gap of over 6 eV were about 1.2 eV off. The work and the dipole are unchecked. About a fifth of the library was added after this comparison: most of its magnets, ordered alloys and semimetals, every crystal of over 24 atoms, and those with Pr, Nd or a noble gas.", "properties": {"valence offset": {"bar": "missed, with a mean error in a change of 0.92 eV, against a bar of 0.35 and 1.76 for predicting no change", "least_change_taken_as_resolved": "0.95 eV"}, "conduction offset": {"bar": "missed, with a mean error in a change of 0.70 eV, against a bar of 0.35 and 1.42 for predicting no change", "least_change_taken_as_resolved": "0.95 eV"}}}, "known_limit": "Our DFT code often warns that a k-mesh, which is shifted off Γ, lacks the crystal's symmetry. For 107 bulk crystals with that warning, the HSE06 gaps were within 0.1 eV of VASP's. Its effect on the slabs is untested.", "warnings": ["The 4f electrons of Pr are held in the core, as for a trivalent atom, by pslibrary's PAW files with an added f projector that was set by agreement with VASP.", "In real KPrTe₂, 4f levels can lie inside this gap, which may then be narrower, and neither code has them.", "Nothing tests how far the two crystals would react in time, or whether this interface could be grown. Other faces, endings or oxygen contents can give very different values."], "caution": "Some of these results are doubtful; see the notes after them.", "substrate": {"formula": "MgPdF6", "space_group": "R-3", "lattice_lengths_A": [4.859, 4.859, 13.521], "face": "(11-20)", "cells_in_the_ending": 1, "outer_planes_before_relaxing": "F, F₂ at 0.8 Å, MgPd at 1.6 Å, F₃ at 2.4 Å (the cut goes through a plane of F₃, and leaves it partly filled, with F)", "on_the_relaxed_bare_face": "each element's outermost atom lies at a depth of 0.0 Å for F, 1.5 Å for Pd and 1.9 Å for Mg", "hse06_gap_eV": 4.24, "r2scan_rvv10_gap_without_spin_orbit_coupling_eV": 2.47, "spin_orbit_coupling_included": true, "bare_ionisation_energy_eV": 11.3, "bare_electron_affinity_eV": 7.06}, "film": {"formula": "KPrTe2", "space_group": "R-3m", "lattice_lengths_A": [4.626, 4.626, 24.361], "face": "(10-11)", "cells_in_the_ending": 2, "outer_planes_before_relaxing": "K, Te₂ at 0.9 Å, Pr₂ at 2.0 Å", "on_the_relaxed_bare_face": "each element's outermost atom lies at a depth of 0.0 Å for K, 0.8 Å for Te and 2.1 Å for Pr", "note": "The lattice lengths are the unstrained crystal's, and the bare levels the strained film's.", "hse06_gap_eV": 1.6, "r2scan_rvv10_gap_without_spin_orbit_coupling_eV": 1.53, "spin_orbit_coupling_included": true, "bare_ionisation_energy_eV": 4.45, "bare_electron_affinity_eV": 2.85}, "fit": "2 cells of KPrTe₂(10-11) on 2 of MgPdF₆(11-20), with [01-1-1] along [1-100], in 75.9 Å² and 176 atoms; the film is strained by +2.2% and −2.5% in the plane and +0.3% along its normal", "values": {"valence_offset_eV": 2.19, "conduction_offset_eV": -0.44, "work_of_separation_J_per_m2": 2.75, "shortest_distance_across_A": 2.26, "interface_dipole_eV": -4.66, "alignment": "straddling (type I), with the lower conduction edge in KPrTe₂ and the higher valence edge in KPrTe₂"}, "standard_errors": {}, "definitions": {"valence_offset_eV": "The film's valence edge less the substrate's.", "conduction_offset_eV": "The film's conduction edge less the substrate's.", "work_of_separation_J_per_m2": "The energy to part the interface into two relaxed slabs, with the film still strained.", "shortest_distance_across_A": "The shortest distance between an atom of the substrate and one of the film.", "interface_dipole_eV": "How far joining raises the film's levels against the substrate's, from where a common vacuum level puts them."}, "search": ["the learned potential PET-MAD, with D3's dispersion, relaxed 32 placings, and has a work of separation of 3.06 J/m² for this one", "MgPdF₆ ends, before relaxing and in one cell of its face, in F, F₂ at 0.8 Å, MgPd at 1.6 Å, F₃ at 2.4 Å (the cut goes through a plane of F₃, and leaves it partly filled, with F)", "KPrTe₂(10-11) is made neutral by a partly filled outer plane, and ends, before relaxing and in 2 cells of its face, in K, Te₂ at 0.9 Å, Pr₂ at 2.0 Å", "the potential has no spin, and was given La in place of Pr"], "other_endings": [], "bonding": "shortest distance across 2.26 Å (Pr–F, the film's atom first); contacts within 1.17 times their covalent radii and 0.7 Å of both atoms' shortest: Pr–F 11.9 per nm² at 2.26–2.45 Å, K–F 9.2 per nm² at 2.50–2.70 Å", "structure": {"cell_A": [[-4.447, 7.145, 0.0], [-6.17, -7.145, 0.0], [0.0, 0.0, 57.6]], "symbols": "F F F Mg Pd F F F F F F Mg Pd F F F F F F Mg Pd F F F F F F Mg Pd F F F F F F Mg Pd F F F F F F Mg Pd F F F F F F Mg Pd F F F F F F Mg Pd F F F F F F Mg Pd F F F F F F Mg Pd F F F F F F Mg Pd F F F F F F Mg Pd F F F F F F Mg Pd F F F F F F Mg Pd F F F F F F Mg Pd F F F F F F Mg Pd F F F K Te Te Pr Pr Te Te K K Te Te Pr Pr Te Te K K Te Te Pr Pr Te Te K K Te Te Pr Pr Te Te K K Te Te Pr Pr Te Te K K Te Te Pr Pr Te Te K", "substrate_atoms": 128, "positions_from_the_learned_potential_A": [[-1.63, 0.38, 6.82], [-4.2, 0.43, 7.44], [-8.11, -1.86, 7.76], [-2.34, 3.75, 8.8], [-7.94, -0.01, 8.34], [-2.44, 1.85, 8.88], [-6.31, -0.5, 9.31], [-4.1, 4.13, 9.34], [-8.95, -0.5, 9.95], [-7.44, -2.98, 10.29], [-6.05, -5.28, 10.21], [-10.61, -0.01, 10.9], [-4.9, 3.58, 11.01], [-4.61, 5.33, 11.73], [-3.21, 3.03, 11.71], [-1.68, 0.55, 11.83], [-6.65, -4.13, 12.58], [-4.29, 0.54, 12.54], [-8.17, -1.76, 12.64], [-2.22, 3.57, 13.39], [-7.96, -0.0, 13.39], [-2.43, 1.75, 14.13], [-6.32, -0.53, 14.21], [-3.91, 4.12, 14.26], [-8.94, -0.55, 14.95], [-7.39, -3.04, 15.0], [-5.96, -5.33, 15.08], [-4.45, 7.14, 15.82], [-4.88, 3.57, 15.82], [-4.66, 5.33, 16.56], [-3.23, 3.04, 16.64], [-1.68, 0.55, 16.69], [-6.71, -4.12, 17.38], [-4.3, 0.53, 17.43], [-8.18, -1.75, 17.51], [-2.22, 3.57, 18.25], [-7.96, -0.0, 18.25], [-2.43, 1.75, 18.98], [-6.32, -0.53, 19.07], [-3.91, 4.12, 19.12], [-8.94, -0.55, 19.81], [-7.39, -3.04, 19.86], [-5.96, -5.33, 19.94], [-4.45, 7.14, 20.68], [-4.88, 3.57, 20.68], [-4.68, 5.33, 21.45], [-3.23, 2.98, 21.47], [-1.66, 0.52, 21.67], [-6.72, -4.09, 22.28], [-4.31, 0.65, 22.42], [-8.34, -1.74, 22.25], [-2.3, 3.61, 22.98], [-7.86, -0.07, 23.1], [-2.37, 1.86, 23.91], [-6.17, -0.74, 23.68], [-3.89, 3.98, 24.11], [-8.71, -0.79, 24.83], [-7.4, -3.11, 24.66], [-7.09, -5.61, 26.19], [-5.59, 0.58, 25.0], [-5.02, 3.97, 25.68], [-3.83, 6.13, 27.0], [-3.5, 3.38, 26.9], [-5.99, -3.01, 27.89], [-6.94, 0.38, 6.82], [-9.51, 0.43, 7.44], [-2.8, -1.86, 7.76], [-3.2, -3.39, 8.8], [-2.63, -0.01, 8.34], [-7.75, 1.85, 8.88], [-1.0, -0.5, 9.31], [-4.96, -3.01, 9.34], [-3.64, -0.5, 9.95], [-6.58, 4.17, 10.29], [-5.19, 1.87, 10.21], [-5.3, -0.01, 10.9], [-5.77, -3.56, 11.01], [-5.47, -1.82, 11.73], [-4.08, -4.11, 11.71], [-6.98, 0.55, 11.83], [-5.79, 3.01, 12.58], [-9.6, 0.54, 12.54], [-2.86, -1.76, 12.64], [-7.53, 3.57, 13.39], [-2.65, -0.0, 13.39], [-7.74, 1.75, 14.13], [-1.01, -0.53, 14.21], [-4.77, -3.02, 14.26], [-3.63, -0.55, 14.95], [-6.52, 4.11, 15.0], [-5.1, 1.82, 15.08], [-5.31, -0.0, 15.82], [-5.74, -3.57, 15.82], [-5.52, -1.82, 16.56], [-4.09, -4.11, 16.64], [-6.99, 0.55, 16.69], [-5.85, 3.02, 17.38], [-9.61, 0.53, 17.43], [-2.88, -1.75, 17.51], [-7.53, 3.57, 18.25], [-2.65, -0.0, 18.25], [-7.74, 1.75, 18.98], [-1.01, -0.53, 19.07], [-4.77, -3.02, 19.12], [-3.63, -0.55, 19.81], [-6.52, 4.11, 19.86], [-5.1, 1.82, 19.94], [-5.31, -0.0, 20.68], [-5.74, -3.57, 20.68], [-5.52, -1.81, 21.43], [-4.11, -4.13, 21.57], [-7.02, 0.61, 21.53], [-5.83, 3.04, 22.28], [-9.59, 0.58, 22.55], [-3.0, -1.64, 22.5], [-3.05, -3.52, 23.05], [-2.66, 0.1, 23.22], [-7.08, 1.6, 24.1], [-1.02, -0.45, 24.18], [-4.63, -3.25, 24.23], [-3.77, -0.11, 24.87], [-6.64, 4.35, 24.69], [-5.39, 1.46, 26.78], [-10.36, 0.1, 25.48], [-5.92, -4.37, 25.16], [-6.11, -0.88, 26.17], [-9.02, 1.54, 25.9], [-6.13, 4.18, 27.4], [-5.93, 3.51, 50.78], [-4.73, -3.9, 49.97], [-1.73, -0.34, 50.0], [-7.51, -4.64, 48.77], [-4.51, -1.05, 48.71], [-4.48, 2.13, 47.88], [-7.56, -1.52, 47.83], [-7.84, 1.91, 46.95], [-4.74, 5.54, 46.96], [-6.7, -5.4, 45.84], [-3.6, -1.81, 45.83], [-3.59, 1.29, 44.85], [-6.67, -2.28, 44.85], [-6.59, 0.77, 43.82], [-3.5, 4.35, 43.82], [-9.9, 0.61, 42.87], [-6.82, 4.18, 42.87], [-2.59, 0.45, 41.92], [-5.67, -3.13, 41.92], [-5.6, -0.07, 40.89], [-2.52, 3.5, 40.89], [-8.6, -0.59, 39.85], [-5.52, 2.98, 39.85], [-1.3, -0.75, 38.91], [-4.38, -4.32, 38.91], [-4.61, -0.92, 37.95], [-7.69, -4.49, 37.95], [-7.62, -1.44, 36.92], [-4.53, 2.14, 36.92], [-4.45, 5.19, 35.89], [-7.53, 1.62, 35.89], [-3.32, -2.11, 34.94], [-6.4, -5.69, 34.94], [-6.62, -2.28, 33.99], [-3.54, 1.29, 33.99], [-3.46, 4.35, 32.96], [-6.55, 0.77, 32.96], [-6.4, 3.76, 31.63], [-9.64, 0.4, 32.14], [-5.23, -3.69, 30.22], [-2.4, -0.01, 31.08], [-2.35, 3.26, 30.23], [-5.67, -0.24, 29.99], [-4.97, 2.7, 28.75], [-7.82, -2.24, 26.8], [-7.69, 0.78, 28.3], [-10.03, -0.08, 29.45], [-3.9, -2.11, 26.48]], "relaxed_positions_A": [[-1.63, 0.38, 6.82], [-4.2, 0.43, 7.44], [-8.11, -1.86, 7.76], [-2.34, 3.75, 8.8], [-7.94, -0.01, 8.34], [-2.44, 1.85, 8.88], [-6.31, -0.5, 9.31], [-4.1, 4.13, 9.34], [-8.95, -0.5, 9.95], [-7.44, -2.98, 10.29], [-6.05, -5.28, 10.21], [-10.61, -0.01, 10.9], [-4.9, 3.58, 11.01], [-4.61, 5.33, 11.73], [-3.21, 3.03, 11.71], [-1.68, 0.55, 11.83], [-6.65, -4.13, 12.58], [-4.29, 0.54, 12.54], [-8.17, -1.76, 12.64], [-2.22, 3.57, 13.39], [-7.96, 0.0, 13.39], [-2.43, 1.75, 14.13], [-6.32, -0.53, 14.21], [-3.91, 4.12, 14.26], [-8.94, -0.55, 14.95], [-7.39, -3.04, 15.0], [-5.96, -5.33, 15.08], [-4.45, 7.14, 15.82], [-4.88, 3.57, 15.82], [-4.66, 5.33, 16.56], [-3.23, 3.04, 16.64], [-1.68, 0.55, 16.69], [-6.71, -4.12, 17.38], [-4.3, 0.53, 17.43], [-8.18, -1.75, 17.51], [-2.22, 3.57, 18.25], [-7.96, 0.0, 18.25], [-2.43, 1.75, 18.98], [-6.32, -0.53, 19.07], [-3.91, 4.12, 19.12], [-8.94, -0.55, 19.81], [-7.39, -3.04, 19.86], [-5.96, -5.33, 19.94], [-4.45, 7.14, 20.68], [-4.88, 3.57, 20.68], [-4.7, 5.32, 21.43], [-3.26, 2.91, 21.44], [-1.67, 0.48, 21.55], [-6.69, -4.13, 22.25], [-4.35, 0.6, 22.36], [-8.36, -1.93, 22.22], [-2.32, 3.53, 22.97], [-7.92, -0.05, 23.02], [-2.34, 1.8, 23.85], [-6.23, -0.66, 23.71], [-3.88, 3.89, 24.24], [-8.78, -0.82, 24.79], [-7.37, -3.16, 24.62], [-7.09, -5.64, 26.16], [-5.61, 0.65, 25.01], [-5.07, 4.0, 25.77], [-3.86, 6.15, 27.01], [-3.54, 3.43, 27.02], [-6.15, -2.99, 27.77], [-6.94, 0.38, 6.82], [-9.51, 0.43, 7.44], [-2.8, -1.86, 7.76], [-3.2, -3.39, 8.8], [-2.63, -0.01, 8.34], [-7.75, 1.85, 8.88], [-1.0, -0.5, 9.31], [-4.96, -3.01, 9.34], [-3.64, -0.5, 9.95], [-6.58, 4.17, 10.29], [-5.19, 1.87, 10.21], [-5.3, -0.01, 10.9], [-5.77, -3.56, 11.01], [-5.47, -1.82, 11.73], [-4.08, -4.11, 11.71], [-6.98, 0.55, 11.83], [-5.79, 3.01, 12.58], [-9.6, 0.54, 12.54], [-2.86, -1.76, 12.64], [-7.53, 3.57, 13.39], [-2.65, 0.0, 13.39], [-7.74, 1.75, 14.13], [-1.01, -0.53, 14.21], [-4.77, -3.02, 14.26], [-3.63, -0.55, 14.95], [-6.52, 4.11, 15.0], [-5.1, 1.82, 15.08], [-5.31, 0.0, 15.82], [-5.74, -3.57, 15.82], [-5.52, -1.82, 16.56], [-4.09, -4.11, 16.64], [-6.99, 0.55, 16.69], [-5.85, 3.02, 17.38], [-9.61, 0.53, 17.43], [-2.88, -1.75, 17.51], [-7.53, 3.57, 18.25], [-2.65, 0.0, 18.25], [-7.74, 1.75, 18.98], [-1.01, -0.53, 19.07], [-4.77, -3.02, 19.12], [-3.63, -0.55, 19.81], [-6.52, 4.11, 19.86], [-5.1, 1.82, 19.94], [-5.31, 0.0, 20.68], [-5.74, -3.57, 20.68], [-5.54, -1.82, 21.41], [-4.11, -4.1, 21.57], [-6.98, 0.69, 21.47], [-5.8, 3.06, 22.27], [-9.65, 0.55, 22.38], [-3.03, -1.73, 22.53], [-3.0, -3.61, 23.17], [-2.68, 0.03, 23.19], [-6.88, 1.89, 24.26], [-1.0, -0.51, 24.13], [-4.63, -3.28, 24.25], [-3.81, -0.05, 24.96], [-6.62, 4.46, 24.75], [-5.41, 1.53, 26.91], [-10.4, 0.06, 25.43], [-5.91, -4.41, 25.17], [-6.19, -0.77, 26.23], [-9.03, 1.5, 25.87], [-6.17, 4.28, 27.5], [-6.07, 3.64, 50.77], [-4.87, -3.78, 49.96], [-1.88, -0.22, 49.99], [-7.65, -4.51, 48.76], [-4.65, -0.92, 48.69], [-4.62, 2.26, 47.87], [-7.7, -1.39, 47.81], [-7.98, 2.04, 46.94], [-4.88, 5.67, 46.95], [-6.84, -5.27, 45.83], [-3.74, -1.69, 45.81], [-3.73, 1.42, 44.84], [-6.81, -2.16, 44.84], [-6.73, 0.9, 43.81], [-3.64, 4.47, 43.81], [-10.04, 0.74, 42.86], [-6.96, 4.31, 42.86], [-2.73, 0.57, 41.91], [-5.82, -3.0, 41.91], [-5.74, 0.05, 40.88], [-2.66, 3.63, 40.88], [-8.75, -0.46, 39.84], [-5.66, 3.11, 39.84], [-1.44, -0.62, 38.89], [-4.53, -4.2, 38.89], [-4.75, -0.79, 37.94], [-7.83, -4.36, 37.94], [-7.76, -1.31, 36.91], [-4.67, 2.26, 36.91], [-4.59, 5.32, 35.88], [-7.68, 1.75, 35.88], [-3.46, -1.99, 34.93], [-6.54, -5.56, 34.93], [-6.76, -2.15, 33.98], [-3.68, 1.42, 33.98], [-3.61, 4.47, 32.94], [-6.69, 0.9, 32.94], [-6.53, 3.86, 31.63], [-9.77, 0.51, 32.11], [-5.29, -3.65, 30.02], [-2.5, 0.1, 31.07], [-2.41, 3.38, 30.29], [-5.77, -0.19, 30.05], [-5.03, 2.78, 28.8], [-7.92, -2.17, 26.62], [-7.77, 0.79, 28.33], [-10.1, -0.09, 29.43], [-3.98, -2.06, 26.46]], "largest_force_eV_per_A": 0.054}, "notes_on_the_results": {"warnings": ["Alone, the slab of MgPdF₆ has states deep in its gap, as a face that isn't fully reconstructed does. Its bare levels, the dipole and the work may therefore be far from a real surface's, and so may the line-up where the crystals hardly bond.", "KPrTe₂'s bare levels, and so the dipole, are those of its partly filled plane, and may be far from a real surface's. So may the line-up, where the crystals hardly bond.", "The joined cell has next to no gap in r²SCAN, so the offsets depend on how the states there are filled.", "The joined cell has rearranged, moving an atom of F in MgPdF₆ by 2.2 Å and an atom of Pr in KPrTe₂ by 3.0 Å, and another search could end elsewhere.", "The crystals have begun to react or mix, and the values include that. These atoms have lost at least half of their shortest bonds to their own crystal, and are bonded to the other: 4 F of MgPdF₆ (from Pd to Pr) and 1 K of KPrTe₂ (from Te to F)."]}, "run_times": ["structure search with the learned potential PET-MAD and D3 (176 atoms): 917 s on 16 vCPUs (AMD EPYC).", "r²SCAN+rVV10 potentials and edges of a bulk crystal in our DFT code, 2 runs (4 to 8 atoms): 7 to 14 s each on 16 vCPUs (Intel Xeon).", "HSE06 band edges of a bulk crystal in our DFT code (8 atoms): 21 s on 16 vCPUs (Intel Xeon).", "HSE06 band edges of a bulk crystal in our DFT code (4 atoms): 36 s on 16 vCPUs (AMD EPYC).", "r²SCAN+rVV10 relaxation of a slab in our DFT code, 3 runs (48 to 176 atoms): 58 to 1,539 s each on 16 vCPUs (Intel Xeon).", "r²SCAN+rVV10 single point of a slab in our DFT code (176 atoms): 851 s on 60 vCPUs (Intel Xeon).", "r²SCAN+rVV10 single point of a slab in our DFT code, 2 runs (48 to 128 atoms): 52 to 283 s each on 16 vCPUs (AMD EPYC, Intel Xeon)."]}